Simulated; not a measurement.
{"formula": "Ce2O(AsO4)2", "space_group": "Cmce", "property": "effective masses", "method": {"name": "r²SCAN without spin–orbit coupling or phonons, as the bare bands' conductivity masses, averaged over each edge's carriers at 300 K", "program": "The DFT code and BoltzTraP2 26.3.1"}, "notes": ["A carrier's mass is the harmonic mean over directions.", "The distance to the next band is the least at one k-point, among the states within 0.1 eV of the edge.", "A density-of-states mass gives the effective density of states at 300 K, and can lie under the conductivity mass where a band isn't parabolic.", "Values are capped at 50 mₑ. A heavier mass is only rough, and the interpolation's noise can make it far too light.", "The remaining notes are on the crystal's structure and ground state.", "The gap in r²SCAN is typically 20 to 30% too narrow, by our tests."], "caution": "Some of these results are doubtful; see the notes after them.", "values": {"electron_mass_mₑ": 40, "electron_masses_by_direction_mₑ": {"along c": 24, "along a": 32, "along b": "over 50"}, "electron_density_of_states_mass_mₑ": 24, "effective_density_of_conduction_states_at_300_K_per_cm3": 2.9e+21, "conduction_bottom_at": "Γ", "distance_to_the_next_conduction_band_eV": 0.0, "hole_mass_mₑ": 7.2, "hole_masses_by_direction_mₑ": {"along b": 4.2, "along a": 8.6, "along c": 17}, "hole_density_of_states_mass_mₑ": 9.4, "effective_density_of_valence_states_at_300_K_per_cm3": 7.2e+20, "valence_top_at": "Γ", "distance_to_the_next_valence_band_eV": 0.0}, "structure": {"cell": {"a": 7.223, "b": 9.342, "c": 12.988}, "sites": [["Ce", "8f", 0, 0.2025, 0.0653], ["As", "8f", 0, 0.1025, 0.3551], ["O", "4a", 0, 0, 0], ["O", "8f", 0, 0.0732, 0.6199], ["O", "8f", 0, 0.1284, 0.2284], ["O", "16g", 0.1768, 0.1871, 0.4166]], "relaxed_in": "r²SCAN", "starting_structure": "a guess, made by putting other elements into another crystal's structure, and relaxing or resizing it with learned potentials"}, "ground_state": {"method": "r²SCAN", "program": "dft", "energy_above_hull_meV_per_atom": 0, "magnetic_order": "none"}, "notes_on_the_results": {"notes": ["Electrons, whose edge lies at Γ: 23.5 mₑ along c, 32.2 along a and 790 along b, with a harmonic mean of 40.0. Their density-of-states mass, with all bands and valleys, is 23.9 mₑ. At the edge's own wavevector, the next band lies 0.05 eV higher. Among the states within 0.1 eV of the edge, that vertical distance falls to zero.", "Two bands meet at the valence top, to within 5 meV.", "The conduction band may be cerium's 4f, which r²SCAN misplaces."], "on_the_method": {"known_error": "We have no test on bands as narrow as its electrons' and holes', whose masses depend strongly on the functional, and whose real carriers often hop as small polarons."}}, "run_times": {"this_property": ["r²SCAN single point with band energies, 5 runs (26 atoms, 24 k-points): from 20 s (bands at 32 k-points) to 80 s (bands at 320 k-points) on 16 vCPUs, summing to 4.0 min.", "BoltzTraP2, band interpolation and Boltzmann transport (26 atoms, 32 bands, 362 irreducible k-points): 8 s on 4 vCPUs (AMD EPYC).", "Together these used 64 vCPU-minutes."]}}